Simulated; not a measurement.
{"series": "Selective deposition: MoCl₅ [molybdenum pentachloride] on a layer of each inhibitor on bare Pt(111)", "what_changes": "the inhibitor", "about": "These values are gathered from the members' own records, and the series may have further members that aren't given here. A pair of members is compared in the methods that have both. The methods disagree on it if two put it in opposite orders, each by more than any stated margin, and it's otherwise too close to tell if one is within that margin. Signs are counted likewise. A percentage is null where the mean size is within the margin. Agreement between methods doesn't show that they're right.", "quantities": [{"quantity": "the whole precursor's adsorption energy on the full layer, in eV", "methods_and_checks": ["Plane-wave PAW DFT on slabs in the DFT code. Learned potentials proposed the structures, r²SCAN+rVV10 converged them, and any other method is a single point on those. Energies have no zero-point terms. Each member has the fastest of its searched reactions, by transition-state theory at 250 °C and 10 Pa, so the sort can change along the series. A product can fall back until its by-product leaves, or until a further step uses it up, which is assumed to take a second. An H atom that splits off an arriving molecule on a metal is assumed not to return. The layer is one packing in a small periodic cell, on an ideal slab, and a missing molecule repeats in every cell. A real layer has a range of gaps, and boundaries and dirt, and can spread aside to make room. A co-reactant can also change it, as by hydrolysing a silane's remaining ligands. So these numbers don't say whether a real film grows. No barrier in a layer has been checked against a measurement. Forty cases on layers were searched again, from another seed and with twice the effort. In r²SCAN+rVV10, 76 bound states moved by 0.06 eV on average (5% of the binding), and three were lower by 0.2 to 0.9 eV. 126 reactions' tops moved by 0.15 eV (13% of their mean distance from the gas's level): 12 were lower by 0.2 to 1.3 eV, and 14 higher by 0.2 to 1.0. So the fastest rate at 250 °C moved over a hundredfold on 17 of 75 faces. Both searches share their potentials and their rules for sites, and can miss the same path. These are calculated steps on ideal slabs, and no forecast of whether or where a film grows, even where the methods agree. A rule that we built on such steps called 22 of 50 published cases of selective deposition rightly (44%), where always saying “no selectivity” gets 25."], "members": [{"member": "AcOH [acetic acid]", "note": "It's held by a transfer of charge, with no bond, and so this depends on its coverage.", "r²SCAN+rVV10": -1.54, "rev-vdW-DF2": -1.17, "optB88-vdW": -1.36}, {"member": "BuPO₃H₂ [butylphosphonic acid]", "r²SCAN+rVV10": -1.04, "rev-vdW-DF2": -0.8, "optB88-vdW": -1.06}, {"member": "EtOH [ethanol]", "r²SCAN+rVV10": -1.5, "rev-vdW-DF2": -0.79, "optB88-vdW": -0.92}, {"member": "Hacac [acetylacetone (enol)]", "r²SCAN+rVV10": -1.18, "rev-vdW-DF2": -0.68, "optB88-vdW": -0.91}, {"member": "Si(nPr)(OMe)₃ [trimethoxy(propyl)silane]", "note": "It binds more strongly beyond a barrier to its entry. It's held by a transfer of charge, with no bond, and so this depends on its coverage.", "r²SCAN+rVV10": -1.53, "rev-vdW-DF2": -1.12, "optB88-vdW": -1.35}, {"member": "SiMe₂(NMe₂)₂ [bis(dimethylamino)dimethylsilane]", "r²SCAN+rVV10": -3.72, "rev-vdW-DF2": -3.04, "optB88-vdW": -3.07}, {"member": "SiMe₃(NMe₂) [(dimethylamino)trimethylsilane]", "r²SCAN+rVV10": -2.14, "rev-vdW-DF2": -1.47, "optB88-vdW": -1.63}, {"member": "aniline", "r²SCAN+rVV10": -2.45, "rev-vdW-DF2": -2.0, "optB88-vdW": -2.27}, {"member": "butanal", "note": "It's held by a transfer of charge, with no bond, and so this depends on its coverage.", "r²SCAN+rVV10": -0.94, "rev-vdW-DF2": -0.76, "optB88-vdW": -1.02}, {"member": "hexyne [3-hexyne]", "note": "It's held by a transfer of charge, with no bond, and so this depends on its coverage.", "r²SCAN+rVV10": -1.7, "rev-vdW-DF2": -1.38, "optB88-vdW": -1.66}, {"member": "pyridine", "note": "It's held by a transfer of charge, with no bond, and so this depends on its coverage.", "r²SCAN+rVV10": -2.3, "rev-vdW-DF2": -1.85, "optB88-vdW": -2.14}]}, {"quantity": "the energy of the fastest reaction's top on the full layer, from the reactants, in eV"}, {"quantity": "the whole precursor's adsorption energy on the layer with one molecule missing, in eV", "methods_and_checks": ["Plane-wave PAW DFT on slabs in the DFT code. Learned potentials proposed the structures, r²SCAN+rVV10 converged them, and any other method is a single point on those. Energies have no zero-point terms. Each member has the fastest of its searched reactions, by transition-state theory at 250 °C and 10 Pa, so the sort can change along the series. A product can fall back until its by-product leaves, or until a further step uses it up, which is assumed to take a second. An H atom that splits off an arriving molecule on a metal is assumed not to return. The layer is one packing in a small periodic cell, on an ideal slab, and a missing molecule repeats in every cell. A real layer has a range of gaps, and boundaries and dirt, and can spread aside to make room. A co-reactant can also change it, as by hydrolysing a silane's remaining ligands. So these numbers don't say whether a real film grows. No barrier in a layer has been checked against a measurement. Forty cases on layers were searched again, from another seed and with twice the effort. In r²SCAN+rVV10, 76 bound states moved by 0.06 eV on average (5% of the binding), and three were lower by 0.2 to 0.9 eV. 126 reactions' tops moved by 0.15 eV (13% of their mean distance from the gas's level): 12 were lower by 0.2 to 1.3 eV, and 14 higher by 0.2 to 1.0. So the fastest rate at 250 °C moved over a hundredfold on 17 of 75 faces. Both searches share their potentials and their rules for sites, and can miss the same path. These are calculated steps on ideal slabs, and no forecast of whether or where a film grows, even where the methods agree. A rule that we built on such steps called 22 of 50 published cases of selective deposition rightly (44%), where always saying “no selectivity” gets 25."], "members": [{"member": "AcOH [acetic acid]", "note": "It's held by a transfer of charge, with no bond, and so this depends on its coverage.", "r²SCAN+rVV10": -1.64, "rev-vdW-DF2": -1.26, "optB88-vdW": -1.46}, {"member": "BuPO₃H₂ [butylphosphonic acid]", "r²SCAN+rVV10": -2.05, "rev-vdW-DF2": -1.32, "optB88-vdW": -1.69}, {"member": "EtOH [ethanol]", "r²SCAN+rVV10": -1.86, "rev-vdW-DF2": -1.23, "optB88-vdW": -1.46}, {"member": "Hacac [acetylacetone (enol)]", "r²SCAN+rVV10": -3.17, "rev-vdW-DF2": -2.33, "optB88-vdW": -2.37}, {"member": "Si(nPr)(OMe)₃ [trimethoxy(propyl)silane]", "r²SCAN+rVV10": -3.69, "rev-vdW-DF2": -3.0, "optB88-vdW": -3.02}, {"member": "SiMe₂(NMe₂)₂ [bis(dimethylamino)dimethylsilane]", "r²SCAN+rVV10": -3.62, "rev-vdW-DF2": -2.94, "optB88-vdW": -2.91}, {"member": "SiMe₃(NMe₂) [(dimethylamino)trimethylsilane]", "r²SCAN+rVV10": -3.71, "rev-vdW-DF2": -3.01, "optB88-vdW": -3.01}, {"member": "aniline", "r²SCAN+rVV10": -3.8, "rev-vdW-DF2": -2.96, "optB88-vdW": -3.03}, {"member": "butanal", "note": "It binds more strongly beyond a barrier to its entry. It's held by a transfer of charge, with no bond, and so this depends on its coverage.", "r²SCAN+rVV10": -1.18, "rev-vdW-DF2": -0.78, "optB88-vdW": -0.97}, {"member": "hexyne [3-hexyne]", "r²SCAN+rVV10": -2.08, "rev-vdW-DF2": -1.53, "optB88-vdW": -1.77}, {"member": "pyridine", "r²SCAN+rVV10": -2.41, "rev-vdW-DF2": -1.6, "optB88-vdW": -1.76}]}, {"quantity": "the energy of the fastest reaction's top on the layer with one molecule missing, from the reactants, in eV"}]}